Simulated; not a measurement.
{"title": "In (adatom) + Ga (top layer) → In (top layer) + Ga (adatom), on GaAs(110)", "sort": "incorporation of an adatom", "process": "epitaxy on GaAs from the vapour, or its doping, pretreatment or contamination", "equation": "In (adatom) + Ga (top layer) → In (top layer) + Ga (adatom)", "surface": "GaAs(110): unreconstructed, and the face of cleavage rather than the usual one of growth. It is clean.", "series": [{"series": "incorporation of an adatom, as the dopant changes (its sublattice: cation sites; crystal: GaAs; face: (110); cover: none)", "what_changes": "the dopant", "here": "In"}, {"series": "incorporation of an adatom, as the crystal changes (dopant: In; its sublattice: cation sites; face: (110); cover: none)", "what_changes": "the crystal", "here": "GaAs"}], "method": {"slab": "The slab has 5 atomic layers, and was built at the bulk's r²SCAN+rVV10 lattice constants. Its lowest layer is held, as is the underside's ending of H. The top's reconstruction and cover were chosen, and weren't tested against others. For this record DFT relaxed all but the 24 held atoms of the slab's 73 (Ga₃₀InAs₃₀H₁₂), in a periodic cell of 11.98 by 11.30 Å at 90° (1.35 nm²) that is 25 Å high.", "dft": "Plane-wave PAW DFT in our DFT code, with a cutoff of 510 eV (around which the plane waves fade out), a 2×2 mesh of k-points shifted from Γ by 0.5 and 0.5 of a step, Gaussian smearing of 0.02 eV and a dipole correction. Structures were converged on r²SCAN+rVV10's own forces, to 0.03 eV/Å unless a doubt says otherwise, by our optimiser, in which a learned potential only chooses the next point. Each energy is then a single point with a search for lower electronic states, magnetic ones included. The values in HSE06-D3(BJ), rev-vdW-DF2 and RPBE are such single points on r²SCAN+rVV10's structures, and not those methods' own minima or saddles. RPBE has no dispersion term, so can put a state that dispersion binds, as it does a large adsorbed molecule, far too high.", "search": "Where a state's sites or forms were searched, that was done with the potential PET-MAD (PET-MAD-S 1.6, learned from r²SCAN without spin), with D3(BJ) added. DFT relaxed the lowest few, and its lowest is given, passing over any that were seen to have split or swapped atoms. A lower form may exist."}, "known_errors": ["This sort of energy hasn't been checked against measurements.", "On our structures, mostly of non-metals, VASP's single points repeated 133 of r²SCAN+rVV10's barriers to 0.008 eV on average (1% of their mean size), and 159 reaction energies to 0.012 eV (1%). A finer k-mesh moved such values by under 0.01 eV on average (under 1%), and by 0.17 eV at most.", "Energies are electronic ones, extrapolated to no smearing, with no zero-point, thermal or entropy terms and no spin–orbit coupling. They hold for this slab and coverage, and the slab's size wasn't varied for this case."], "values": [{"quantity": "incorporation energy", "definition": "The change in energy as an adatom of In and one Ga atom of the top layer swap roles, which is negative where that is favoured. Each adatom is in the lowest place that was found near the site, other than those in which it enters the lattice, which can be lower. No path between the two was calculated.", "eV": {"r²SCAN+rVV10": 0.43, "HSE06-D3(BJ)": 0.39, "rev-vdW-DF2": 0.4, "RPBE": 0.46}, "agreement": "The slab's 3 methods with dispersion agree on the sign, and span 0.04 eV, or 9% of r²SCAN+rVV10's value. RPBE, without dispersion, has the same sign as r²SCAN+rVV10."}], "notes": ["HSE06-D3(BJ)'s values are less sure, since the program warned of the state “In as an adatom” and the state “In in the top layer, and the Ga atom that it displaced as an adatom nearby” (dispersion reference change)."], "states": {"about": "All of these are r²SCAN+rVV10's, unless a key names another method. An atom's number is its place in the cell, and a bonded neighbour is any atom within about 1.3 times the sum of the covalent radii, which at a saddle can be a mere contact. Atoms' moments are Hirshfeld's. A slab's gap and edges are those of the whole thin slab at its k-points, surface states and underside included, so they aren't the material's own. Those points omit Γ, so they can overstate even the slab's gap, and serve only to compare states. The dipole is the whole cell's, and is positive where its positive end is on top.", "each": [{"state": "In as an adatom", "formula": "Ga₃₀InAs₃₀H₁₂", "forms_relaxed_by_dft": 2, "bonded_neighbours_Å": {"In73": "Ga12 2.86, As1 3.10, As3 3.10", "Ga5": "As17 2.41, As2 2.41, As3 2.45"}, "bader_charges_e": {"In73": 0.41, "Ga5": 0.69}, "moments_muB": {"cell": 1.0, "In73": 0.4, "Ga12": 0.23}, "gap_eV": {"r²SCAN+rVV10": 0.8, "HSE06-D3(BJ)": 1.02}, "band_edges_from_the_vacuum_eV": {"r²SCAN+rVV10": {"highest_filled": -4.46, "lowest_empty": -3.66}, "HSE06-D3(BJ)": {"highest_filled": -4.5, "lowest_empty": -3.49}}, "dipole_e_Å": 0.05, "positions_Å": "As1 11.94 1.16 15.42; As2 3.99 1.09 15.51; As3 8.03 1.16 15.42; Ga5 5.95 2.32 14.83; Ga12 9.98 -3.01 15.20; As17 6.01 4.16 13.27; In73 9.98 -0.72 16.91"}, {"state": "In in the top layer, and the Ga atom that it displaced as an adatom nearby", "formula": "Ga₃₀InAs₃₀H₁₂", "forms_relaxed_by_dft": 7, "bonded_neighbours_Å": {"Ga73": "Ga12 2.68, As3 2.84, As1 2.93", "In5": "As2 2.57, As17 2.59, As3 2.62"}, "bader_charges_e": {"Ga73": 0.33, "In5": 0.77}, "moments_muB": {"cell": 1.0, "Ga73": 0.39, "Ga12": 0.21}, "gap_eV": {"r²SCAN+rVV10": 0.79, "HSE06-D3(BJ)": 1.02}, "band_edges_from_the_vacuum_eV": {"r²SCAN+rVV10": {"highest_filled": -4.49, "lowest_empty": -3.69}, "HSE06-D3(BJ)": {"highest_filled": -4.54, "lowest_empty": -3.51}}, "dipole_e_Å": 0.03, "positions_Å": "As1 11.92 1.12 15.42; As2 3.84 0.95 15.59; As3 8.18 1.03 15.48; In5 5.94 2.30 14.96; Ga12 10.00 -2.96 15.21; As17 6.02 4.22 13.24; Ga73 10.04 -0.73 16.69"}]}, "run_times": ["relaxations with the learned potential PET-MAD and D3(BJ), 2 runs (73 atoms): 68 to 115 s each on 8 vCPUs (AMD EPYC).", "r²SCAN+rVV10 relaxation in our DFT code, with the learned potential PET-MAD choosing the steps, 9 runs (73 atoms): 433 to 1,161 s each on 16 vCPUs (AMD EPYC, Intel Xeon).", "r²SCAN+rVV10 single point in our DFT code, with a search for lower electronic states, 9 runs (73 atoms): 179 to 404 s each on 16 vCPUs (AMD EPYC, Intel Xeon).", "rev-vdW-DF2 single point in our DFT code, with a search for lower electronic states, 2 runs (73 atoms): 187 to 385 s each on 16 vCPUs (AMD EPYC, Intel Xeon).", "RPBE single point in our DFT code, with a search for lower electronic states, 2 runs (73 atoms): 127 to 534 s each on 16 vCPUs (AMD EPYC, Intel Xeon).", "HSE06-D3(BJ) single point in our DFT code, with a search for lower electronic states, 2 runs (73 atoms): 24 to 41 s each on one H100."]}